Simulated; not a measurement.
{"series": "Core-level shifts of the host's atoms around a guest on a site of P next to Si on a site of In in zinc-blende InP", "what_changes": "the guest and the charge, and with them at times the shape or the kind of site", "about": "These values are gathered from the members' own records, and the series may have further members that aren't given here. A pair of members is compared in the methods that have both. The methods disagree on it if two put it in opposite orders, each by more than any stated margin, and it's otherwise too close to tell if one is within that margin. Signs are counted likewise. A percentage is null where the mean size is within the margin. Agreement between methods doesn't show that they're right.", "quantities": [{"quantity": "the P 2p shift of any P that is bonded to H, or else of the defect's own P, or else of the one whose bonds it changes most, or if our count of bonds finds none, of the one within 5.5 Å that has the largest initial-state shift, against its own site in the perfect crystal (or, if it's on none, the mean of the sites), in eV", "methods_and_checks": ["Each is a ΔSCF shift in VASP, with a whole core hole, on r²SCAN's structure in a cell of 216 sites, and is positive for a higher binding energy. A small v is a vacancy. This method missed its lab check: r²SCAN's shifts of hosts' atoms were a mean 56% off those measured for the same bonds at surfaces, at interfaces and in films, mostly too large at charged defects and too small at neutral ones, and its shifts of guests were 89% off. That of Si–H in silicon had the wrong sign, and no metal's line was checked. In our tests on a few gas molecules, the frozen core of this PAW file for P made P 2p shifts about 8% larger than all-electron ΔSCF's in PySCF. With one k-point, atoms that should be alike beside a deep defect in silicon can differ in their places and shifts, and the most shifted of them is the one given. This host's narrow gap probably gives it the same error."], "members": [{"member": "N_P–Si_In(+1)", "note": "The P is on or near a site of its own, 2.3 Å from the nearest part of the defect, and has 1 Si at 2.34 Å and 3 In at 2.61 to 2.66 Å.", "r²SCAN": 0.58, "HSE06": 0.58, "PBEsol": 0.53}, {"member": "O_P–Si_In(+2)", "note": "The P is on or near a site of its own, 2.3 Å from the nearest part of the defect, and has 1 Si at 2.30 Å and 3 In at 2.60 to 2.61 Å.", "r²SCAN": 0.74, "HSE06": 0.74, "PBEsol": 0.67}, {"member": "O_P–Si_In(0)", "note": "The P is on or near a site of its own, 2.3 Å from the nearest part of the defect, and has 1 Si at 2.28 Å and 3 In at 2.58 to 2.62 Å. Another P's initial-state shift in r²SCAN is the other way, -0.23 eV against this one's +0.25.", "r²SCAN": 0.33, "HSE06": 0.32, "PBEsol": 0.28}], "agreement": {"margin": 0.1, "all methods": {"on_each_member's_sign": {"agree": 3, "disagree": 0}, "on_each_pair's_order": {"agree": 3, "disagree": 0}}, "HSE06 against r²SCAN": {"on_each_member's_sign": {"agree": 3, "disagree": 0}, "on_each_pair's_order": {"agree": 3, "disagree": 0}, "mean_difference": -0.00333, "mean_absolute_difference_as_percent_of_the_mean_size": 0.6, "mean_absolute_difference_in_changes_between_members_as_percent_of_their_mean_size": 2.4}, "PBEsol against r²SCAN": {"on_each_member's_sign": {"agree": 3, "disagree": 0}, "on_each_pair's_order": {"agree": 3, "disagree": 0}, "mean_difference": -0.0567, "mean_absolute_difference_as_percent_of_the_mean_size": 10.3, "mean_absolute_difference_in_changes_between_members_as_percent_of_their_mean_size": 4.9}}}]}